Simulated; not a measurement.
{"material": "R3m InSe(0001) on P-4m2 InGaSb₂(100) [zincblende (110)]", "family": "junctions of semiconductors and insulators", "design": {"substrate": "InGaSb2", "film": "InSe R3m", "fit": 1}, "method": "One abrupt interface between two stoichiometric slabs in vacuum, at 0 K, with the film strained to the substrate. Indices are on the axes of each space group's standard setting. Each crystal was relaxed beforehand in r²SCAN+rVV10 in VASP. The learned potential PET-MAD ranked its faces and endings, and with D3 chose the arrangement, and but for magnetic metals and some other magnets set the film's thinning and inner displacements and each slab's far face, which DFT holds as they are. r²SCAN+rVV10 in our DFT code (PAW, 480 eV, dipole correction) relaxed up to 6 Å on each side of the interface, and the same atoms of each slab alone, for up to three pairs of endings. The values are those of the pair with the highest work of separation less the cost of its two cuts, which is the potential's less what the bare slabs gain in DFT. Band edges are those of the unstrained bulk crystals in HSE06, plus any spin–orbit shift from r²SCAN in VASP, lined up by the atoms' potentials in each slab's middle, and followed to the interface along any field there.", "check_against_measurements": {"summary": "The valence offsets were compared with published measurements on 103 pairs, whatever face was measured, and the conduction offsets on 40, many of them derived from measured gaps. They were 0.91 and 0.93 eV off (root mean square). Half of the valence offsets were within 0.38 eV, but 19 missed by over 1 eV, and the worst by 3.9 eV. Sorted afterwards, those with a face that is said to be made neutral by a partly filled plane, or with a warning of a field, did no better than predicting no change, and those with a gap of over 6 eV were about 1.2 eV off. The work and the dipole are unchecked. About a fifth of the library was added after this comparison: most of its magnets, ordered alloys and semimetals, every crystal of over 24 atoms, and those with Pr, Nd or a noble gas.", "properties": {"valence offset": {"bar": "missed, with a mean error in a change of 0.92 eV, against a bar of 0.35 and 1.76 for predicting no change", "least_change_taken_as_resolved": "0.95 eV"}, "conduction offset": {"bar": "missed, with a mean error in a change of 0.70 eV, against a bar of 0.35 and 1.42 for predicting no change", "least_change_taken_as_resolved": "0.95 eV"}}}, "known_limit": "Our DFT code often warns that a k-mesh, which is shifted off Γ, lacks the crystal's symmetry. For 107 bulk crystals with that warning, the HSE06 gaps were within 0.1 eV of VASP's. Its effect on the slabs is untested.", "warnings": ["Under this face, InGaSb₂'s ordered cell has planes with unlike shares of In and Ga, where a random alloy's are alike. So its bare levels and the values belong to this ordering and ending, and needn't be the alloy's.", "InGaSb₂ is a small ordered cell, which stands for a crystal whose mixed atoms are usually disordered. Its gap and band edges may differ from a random one's by a few tenths of an eV.", "Nothing tests how far the two crystals would react in time, or whether this interface could be grown. Other faces, endings or oxygen contents can give very different values."], "caution": "Some of these results are doubtful; see the notes after them.", "substrate": {"formula": "InGaSb2", "space_group": "P-4m2", "lattice_lengths_A": [4.445, 4.445, 6.388], "face": "(100)", "cells_in_the_ending": 1, "outer_planes_before_relaxing": "InSb, GaSb at 2.2 Å", "on_the_relaxed_bare_face": "each element's outermost atom lies at a depth of 0.0 Å for Sb, 0.7 Å for In and 2.4 Å for Ga", "hse06_gap_eV": 0.11, "r2scan_rvv10_gap_without_spin_orbit_coupling_eV": 0.06, "spin_orbit_coupling_included": true, "bare_ionisation_energy_eV": 4.43, "bare_electron_affinity_eV": 4.32}, "film": {"formula": "InSe", "space_group": "R3m", "lattice_lengths_A": [4.022, 4.022, 25.297], "face": "(0001)", "cells_in_the_ending": 1, "outer_planes_before_relaxing": "Se, In at 1.3 Å", "on_the_relaxed_bare_face": "each element's outermost atom lies at a depth of 0.0 Å for Se and 1.3 Å for In", "note": "The lattice lengths are the unstrained crystal's, and the bare levels the strained film's.", "hse06_gap_eV": 1.12, "r2scan_rvv10_gap_without_spin_orbit_coupling_eV": 0.8, "spin_orbit_coupling_included": true, "bare_ionisation_energy_eV": 5.68, "bare_electron_affinity_eV": 4.56}, "fit": "10 cells of InSe(0001) on 5 of InGaSb₂(100), with [4-510] along [02-1], in 142.0 Å² and 220 atoms; the film is strained by +4.6% and −3.1% in the plane and −0.5% along its normal", "values": {"valence_offset_eV": -1.18, "conduction_offset_eV": -0.17, "work_of_separation_J_per_m2": 0.19, "shortest_distance_across_A": 3.48, "interface_dipole_eV": 0.07, "alignment": "a broken gap (type III), with the lower conduction edge in InSe and the higher valence edge in InGaSb₂"}, "standard_errors": {"valence_offset_eV": 0.2, "conduction_offset_eV": 0.2, "interface_dipole_eV": 0.2}, "definitions": {"valence_offset_eV": "The film's valence edge less the substrate's.", "conduction_offset_eV": "The film's conduction edge less the substrate's.", "work_of_separation_J_per_m2": "The energy to part the interface into two relaxed slabs, with the film still strained.", "shortest_distance_across_A": "The shortest distance between an atom of the substrate and one of the film.", "interface_dipole_eV": "How far joining raises the film's levels against the substrate's, from where a common vacuum level puts them.", "standard_errors": "Rough allowances for tied endings, a field in a slab, charge in r²SCAN's bands or a semimetal's gap on the k-mesh. They aren't statistical, and leave out the method's own error."}, "search": ["the learned potential PET-MAD, with D3's dispersion, relaxed 32 placings of 2 pairs of endings, and has a work of separation of 0.20 J/m² for this one", "InGaSb₂ ends, before relaxing and in one cell of its face, in InSb, GaSb at 2.2 Å", "InSe ends, before relaxing and in one cell of its face, in Se, In at 1.3 Å", "InGaSb₂'s indices are on its ordered cell's axes, and its (100) is the (110) face of its parent zincblende"], "other_endings": ["in the same DFT with InGaSb₂ ending in GaSb, InSb at 2.2 Å, which ranks 0.02 J/m² behind: valence offset −1.02 eV, conduction offset −0.01 eV, dipole +0.08 eV and work of separation 0.17 J/m², with a bare ionisation energy of 4.58 eV for InGaSb₂ and Se–Sb nearest across (its joined cell's furthest atom, of Ga, moved 0.71 Å)"], "bonding": "shortest distance across 3.48 Å (Se–Sb, the film's atom first); contacts within 1.17 times their covalent radii and 0.7 Å of both atoms' shortest: none", "structure": {"cell_A": [[-8.889, 6.388, 0.0], [-4.445, -12.776, 0.0], [0.0, 0.0, 60.48]], "symbols": "Ga Sb In Sb Ga Sb In Sb Ga Sb In Sb Ga Sb In Sb Ga Sb In Sb Ga Sb In Sb Ga Sb In Sb Ga Sb In Sb Ga Sb In Sb Ga Sb In Sb Ga Sb In Sb Ga Sb In Sb Ga Sb In Sb Ga Sb In Sb Ga Sb In Sb Ga Sb In Sb Ga Sb In Sb Ga Sb In Sb Ga Sb In Sb Ga Sb In Sb Ga Sb In Sb Ga Sb In Sb Ga Sb In Sb Ga Sb In Sb Ga Sb In Sb Se In In Se Se In In Se Se In In Se Se In In Se Se In In Se Se In In Se Se In In Se Se In In Se Se In In Se Se In In Se Se In In Se Se In In Se Se In In Se Se In In Se Se In In Se Se In In Se Se In In Se Se In In Se Se In In Se Se In In Se Se In In Se Se In In Se Se In In Se Se In In Se Se In In Se Se In In Se Se In In Se Se In In Se Se In In Se Se In In Se", "substrate_atoms": 100, "positions_from_the_learned_potential_A": [[-6.67, -3.63, 8.18], [-8.89, -4.83, 7.32], [-8.89, -6.31, 9.75], [-6.67, -1.65, 9.91], [-6.67, -3.19, 12.08], [-8.89, -4.68, 12.08], [-8.89, -6.39, 14.3], [-6.67, -1.71, 14.3], [-6.67, -3.19, 16.52], [-8.89, -4.68, 16.52], [-8.89, -6.39, 18.74], [-6.67, -1.71, 18.74], [-6.67, -3.19, 20.97], [-8.89, -4.68, 20.97], [-8.9, -6.39, 23.19], [-6.66, -1.72, 23.18], [-6.66, -3.13, 25.47], [-8.88, -4.63, 25.39], [-8.91, -6.81, 27.13], [-6.62, -1.94, 27.85], [-6.67, 2.76, 8.18], [-8.89, 1.56, 7.32], [-8.89, 0.08, 9.75], [-6.67, 4.74, 9.91], [-6.67, 3.19, 12.08], [-8.89, 1.71, 12.08], [-8.89, -0.0, 14.3], [-6.67, 4.68, 14.3], [-6.67, 3.19, 16.52], [-8.89, 1.71, 16.52], [-8.89, -0.0, 18.74], [-6.67, 4.68, 18.74], [-6.67, 3.19, 20.97], [-8.89, 1.71, 20.97], [-8.88, 0.02, 23.21], [-6.68, 4.67, 23.19], [-6.69, 3.28, 25.5], [-8.89, 1.74, 25.44], [-8.87, -0.43, 27.2], [-6.71, 4.52, 27.85], [-2.23, -3.63, 8.18], [-4.45, -4.83, 7.32], [-4.44, -6.31, 9.75], [-2.22, -1.65, 9.91], [-2.22, -3.19, 12.08], [-4.44, -4.68, 12.08], [-4.44, -6.39, 14.3], [-2.22, -1.71, 14.3], [-2.22, -3.19, 16.52], [-4.44, -4.68, 16.52], [-4.44, -6.39, 18.74], [-2.22, -1.71, 18.74], [-2.22, -3.19, 20.97], [-4.44, -4.68, 20.97], [-4.45, -6.38, 23.2], [-2.23, -1.72, 23.19], [-2.23, -3.13, 25.48], [-4.44, -4.65, 25.42], [-4.43, -6.84, 27.16], [-2.22, -1.92, 27.84], [-6.67, -10.02, 8.18], [-4.45, 1.56, 7.32], [-4.44, 0.08, 9.75], [-6.67, -8.04, 9.91], [-6.67, -9.58, 12.08], [-4.44, 1.71, 12.08], [-4.44, -0.0, 14.3], [-6.67, -8.1, 14.3], [-6.67, -9.58, 16.52], [-4.44, 1.71, 16.52], [-4.44, -0.0, 18.74], [-6.67, -8.1, 18.74], [-6.67, -9.58, 20.97], [-4.44, 1.71, 20.97], [-4.44, 0.02, 23.21], [-6.67, -8.1, 23.18], [-6.67, -9.48, 25.49], [-4.45, 1.79, 25.42], [-4.43, -0.42, 27.13], [-6.69, -8.3, 27.87], [-11.11, -3.63, 8.18], [-4.45, -11.22, 7.32], [-4.44, -12.7, 9.75], [-11.11, -1.65, 9.91], [-11.11, -3.19, 12.08], [-4.44, -11.07, 12.08], [0.0, 0.0, 14.3], [-11.11, -1.71, 14.3], [-11.11, -3.19, 16.52], [-4.44, -11.07, 16.52], [0.0, 0.0, 18.74], [-11.11, -1.71, 18.74], [-11.11, -3.19, 20.97], [-4.44, -11.07, 20.97], [-4.45, -12.77, 23.2], [-11.11, -1.7, 23.15], [-11.09, -3.11, 25.43], [-4.45, -10.98, 25.38], [-8.93, 5.99, 27.08], [-11.09, -1.98, 27.82], [-9.26, -7.16, 53.16], [-7.59, -8.81, 51.91], [-7.58, -8.81, 49.11], [-7.92, 3.07, 47.86], [-7.61, -8.84, 44.76], [-5.5, 3.57, 43.51], [-5.51, 3.54, 40.72], [-7.62, -8.86, 39.47], [-5.54, 3.52, 36.37], [-3.87, 1.86, 35.13], [-5.26, -8.36, 32.35], [-5.48, 3.5, 31.1], [-4.37, -12.27, 53.16], [-11.59, -7.53, 51.91], [-11.58, -7.53, 49.11], [-3.03, -2.05, 47.86], [-11.61, -7.56, 44.76], [-0.61, -1.55, 43.51], [-0.62, -1.57, 40.72], [-11.62, -7.58, 39.47], [-0.65, -1.6, 36.37], [-7.87, 3.14, 35.11], [-9.22, -7.06, 32.33], [-0.61, -1.59, 31.09], [-10.15, -3.32, 53.16], [-8.48, -4.97, 51.91], [-8.47, -4.97, 49.11], [-4.36, -12.27, 47.86], [-8.5, -5.0, 44.76], [-10.84, -5.38, 43.51], [-10.84, -5.4, 40.72], [-8.51, -5.03, 39.47], [-10.87, -5.43, 36.37], [-9.2, -7.08, 35.12], [-6.08, -4.5, 32.34], [-10.86, -5.42, 31.02], [-7.04, -0.77, 53.16], [-5.37, -2.42, 51.91], [-5.36, -2.42, 49.11], [-10.14, -3.32, 47.86], [-5.39, -2.45, 44.76], [-7.72, -2.82, 43.51], [-7.73, -2.84, 40.72], [-5.4, -2.47, 39.47], [-7.76, -2.87, 36.37], [-6.09, -4.52, 35.13], [-2.98, -1.97, 32.29], [-7.8, -2.88, 31.1], [-3.93, 1.79, 53.16], [-2.26, 0.14, 51.91], [-2.25, 0.14, 49.11], [-7.03, -0.77, 47.86], [-2.28, 0.11, 44.76], [-4.61, -0.27, 43.51], [-4.62, -0.29, 40.72], [-2.29, 0.08, 39.47], [-4.65, -0.32, 36.37], [-2.98, -1.97, 35.1], [-4.29, -12.18, 32.33], [-4.64, -0.3, 31.02], [-5.26, -8.43, 53.16], [-3.59, -10.08, 51.91], [-3.58, -10.08, 49.11], [-3.92, 1.79, 47.86], [-3.61, -10.11, 44.76], [-5.95, -10.49, 43.51], [-5.95, -10.51, 40.72], [-3.62, -10.14, 39.47], [-5.98, -10.54, 36.37], [-4.31, -12.19, 35.13], [-10.12, -3.26, 32.36], [-5.96, -10.55, 31.05], [-2.15, -5.88, 53.16], [-9.37, -1.14, 51.91], [-9.36, -1.14, 49.11], [-5.25, -8.43, 47.86], [-9.39, -1.17, 44.76], [-2.83, -7.93, 43.51], [-2.84, -7.95, 40.72], [-9.4, -1.19, 39.47], [-2.87, -7.98, 36.37], [-10.09, -3.25, 35.13], [-6.99, -0.67, 32.3], [-2.91, -7.96, 31.17], [-7.93, 3.07, 53.16], [-6.26, 1.41, 51.91], [-6.25, 1.42, 49.11], [-2.14, -5.88, 47.86], [-6.28, 1.39, 44.76], [-8.61, 1.01, 43.51], [-8.62, 0.99, 40.72], [-6.29, 1.36, 39.47], [-8.65, 0.96, 36.37], [-6.98, -0.69, 35.11], [-3.83, 1.84, 32.34], [-8.66, 0.96, 31.0], [-6.15, -4.6, 53.16], [-4.48, -6.25, 51.91], [-4.47, -6.25, 49.11], [-9.25, -7.16, 47.86], [-4.5, -6.28, 44.76], [-6.84, -6.66, 43.51], [-6.84, -6.68, 40.72], [-4.51, -6.3, 39.47], [-6.87, -6.71, 36.37], [-5.21, -8.36, 35.13], [-2.09, -5.75, 32.33], [-6.88, -6.68, 31.09], [-3.04, -2.05, 53.16], [-1.37, -3.7, 51.91], [-1.36, -3.7, 49.11], [-6.14, -4.6, 47.86], [-1.39, -3.72, 44.76], [-3.72, -4.1, 43.51], [-3.73, -4.12, 40.72], [-1.4, -3.75, 39.47], [-3.76, -4.15, 36.37], [-2.09, -5.79, 35.13], [-7.84, 3.12, 32.31], [-3.78, -4.15, 31.02]], "relaxed_positions_A": [[-6.67, -3.63, 8.18], [-8.89, -4.83, 7.32], [-8.89, -6.31, 9.75], [-6.67, -1.65, 9.91], [-6.67, -3.19, 12.08], [-8.89, -4.68, 12.08], [-8.89, -6.39, 14.3], [-6.67, -1.71, 14.3], [-6.67, -3.19, 16.52], [-8.89, -4.68, 16.52], [-8.89, -6.39, 18.74], [-6.67, -1.71, 18.74], [-6.67, -3.19, 20.97], [-8.89, -4.68, 20.97], [-8.89, -6.39, 23.19], [-6.66, -1.71, 23.19], [-6.66, -3.14, 25.45], [-8.88, -4.64, 25.41], [-8.91, -6.8, 27.16], [-6.63, -1.94, 27.82], [-6.67, 2.76, 8.18], [-8.89, 1.56, 7.32], [-8.89, 0.08, 9.75], [-6.67, 4.74, 9.91], [-6.67, 3.19, 12.08], [-8.89, 1.71, 12.08], [-8.89, 0.0, 14.3], [-6.67, 4.68, 14.3], [-6.67, 3.19, 16.52], [-8.89, 1.71, 16.52], [-8.89, 0.0, 18.74], [-6.67, 4.68, 18.74], [-6.67, 3.19, 20.97], [-8.89, 1.71, 20.97], [-8.88, 0.02, 23.21], [-6.67, 4.68, 23.19], [-6.69, 3.27, 25.46], [-8.9, 1.74, 25.45], [-8.87, -0.42, 27.2], [-6.72, 4.49, 27.83], [-2.23, -3.63, 8.18], [-4.45, -4.83, 7.32], [-4.44, -6.31, 9.75], [-2.22, -1.65, 9.91], [-2.22, -3.19, 12.08], [-4.44, -4.68, 12.08], [-4.44, -6.39, 14.3], [-2.22, -1.71, 14.3], [-2.22, -3.19, 16.52], [-4.44, -4.68, 16.52], [-4.44, -6.39, 18.74], [-2.22, -1.71, 18.74], [-2.22, -3.19, 20.97], [-4.44, -4.68, 20.97], [-4.45, -6.38, 23.2], [-2.23, -1.71, 23.19], [-2.23, -3.14, 25.45], [-4.44, -4.66, 25.44], [-4.43, -6.84, 27.18], [-2.23, -1.93, 27.83], [-6.67, -10.02, 8.18], [-4.45, 1.56, 7.32], [-4.44, 0.08, 9.75], [-6.67, -8.04, 9.91], [-6.67, -9.58, 12.08], [-4.44, 1.71, 12.08], [-4.44, 0.0, 14.3], [-6.67, -8.1, 14.3], [-6.67, -9.58, 16.52], [-4.44, 1.71, 16.52], [-4.44, 0.0, 18.74], [-6.67, -8.1, 18.74], [-6.67, -9.58, 20.97], [-4.44, 1.71, 20.97], [-4.45, 0.02, 23.21], [-6.67, -8.09, 23.18], [-6.67, -9.5, 25.44], [-4.45, 1.78, 25.43], [-4.43, -0.4, 27.15], [-6.69, -8.33, 27.84], [-11.11, -3.63, 8.18], [-4.45, -11.22, 7.32], [-4.44, -12.7, 9.75], [-11.11, -1.65, 9.91], [-11.11, -3.19, 12.08], [-4.44, -11.07, 12.08], [0.0, 0.0, 14.3], [-11.11, -1.71, 14.3], [-11.11, -3.19, 16.52], [-4.44, -11.07, 16.52], [0.0, 0.0, 18.74], [-11.11, -1.71, 18.74], [-11.11, -3.19, 20.97], [-4.44, -11.07, 20.97], [-4.45, -12.77, 23.19], [-11.11, -1.69, 23.16], [-11.09, -3.13, 25.4], [-4.45, -11.0, 25.39], [-8.93, 6.0, 27.12], [-11.08, -1.99, 27.79], [-9.26, -7.16, 53.17], [-7.59, -8.81, 51.91], [-7.59, -8.81, 49.12], [-7.92, 3.06, 47.87], [-7.61, -8.84, 44.76], [-5.5, 3.56, 43.51], [-5.51, 3.54, 40.72], [-7.62, -8.86, 39.47], [-5.54, 3.51, 36.37], [-3.87, 1.86, 35.13], [-5.25, -8.36, 32.36], [-5.48, 3.5, 31.11], [-4.37, -12.27, 53.17], [-11.59, -7.53, 51.91], [-11.59, -7.53, 49.12], [-3.03, -2.05, 47.87], [-11.61, -7.56, 44.76], [-0.61, -1.55, 43.51], [-0.62, -1.57, 40.72], [-11.62, -7.58, 39.47], [-0.65, -1.6, 36.37], [-7.87, 3.14, 35.12], [-9.21, -7.06, 32.34], [-0.61, -1.59, 31.1], [-10.15, -3.32, 53.17], [-8.48, -4.97, 51.91], [-8.47, -4.97, 49.12], [-4.36, -12.27, 47.87], [-8.5, -5.0, 44.76], [-10.84, -5.38, 43.51], [-10.84, -5.4, 40.72], [-8.51, -5.03, 39.47], [-10.87, -5.43, 36.37], [-9.21, -7.08, 35.13], [-6.08, -4.5, 32.35], [-10.87, -5.42, 31.05], [-7.04, -0.77, 53.17], [-5.37, -2.42, 51.91], [-5.36, -2.42, 49.12], [-10.14, -3.32, 47.87], [-5.39, -2.45, 44.76], [-7.73, -2.82, 43.51], [-7.73, -2.84, 40.72], [-5.4, -2.47, 39.47], [-7.76, -2.87, 36.37], [-6.09, -4.52, 35.13], [-2.97, -1.97, 32.3], [-7.8, -2.88, 31.12], [-3.93, 1.79, 53.17], [-2.26, 0.14, 51.91], [-2.25, 0.14, 49.12], [-7.03, -0.77, 47.87], [-2.28, 0.11, 44.76], [-4.61, -0.27, 43.51], [-4.62, -0.29, 40.72], [-2.29, 0.08, 39.47], [-4.65, -0.32, 36.37], [-2.98, -1.97, 35.11], [-4.29, -12.18, 32.35], [-4.64, -0.3, 31.05], [-5.26, -8.43, 53.17], [-3.59, -10.08, 51.91], [-3.58, -10.08, 49.12], [-3.92, 1.79, 47.87], [-3.61, -10.11, 44.76], [-5.95, -10.49, 43.51], [-5.96, -10.51, 40.72], [-3.62, -10.14, 39.47], [-5.98, -10.54, 36.37], [-4.31, -12.19, 35.13], [-10.11, -3.26, 32.36], [-5.96, -10.56, 31.07], [-2.15, -5.88, 53.17], [-9.37, -1.14, 51.91], [-9.36, -1.14, 49.12], [-5.25, -8.43, 47.87], [-9.39, -1.17, 44.76], [-2.84, -7.93, 43.51], [-2.84, -7.95, 40.72], [-9.4, -1.19, 39.47], [-2.87, -7.98, 36.37], [-10.1, -3.25, 35.14], [-6.99, -0.68, 32.31], [-2.91, -7.96, 31.18], [-7.93, 3.06, 53.17], [-6.26, 1.41, 51.91], [-6.25, 1.41, 49.12], [-2.14, -5.88, 47.87], [-6.28, 1.39, 44.76], [-8.61, 1.01, 43.51], [-8.62, 0.99, 40.72], [-6.29, 1.36, 39.47], [-8.65, 0.96, 36.37], [-6.98, -0.69, 35.11], [-3.83, 1.85, 32.35], [-8.66, 0.96, 31.03], [-6.15, -4.6, 53.17], [-4.48, -6.25, 51.91], [-4.47, -6.25, 49.12], [-9.25, -7.16, 47.87], [-4.5, -6.28, 44.76], [-6.84, -6.66, 43.51], [-6.84, -6.68, 40.72], [-4.51, -6.3, 39.47], [-6.87, -6.71, 36.37], [-5.21, -8.36, 35.13], [-2.09, -5.76, 32.34], [-6.88, -6.67, 31.11], [-3.04, -2.05, 53.17], [-1.37, -3.7, 51.91], [-1.36, -3.7, 49.12], [-6.14, -4.6, 47.87], [-1.39, -3.72, 44.76], [-3.72, -4.1, 43.51], [-3.73, -4.12, 40.72], [-1.4, -3.75, 39.47], [-3.76, -4.15, 36.37], [-2.09, -5.79, 35.13], [-7.84, 3.13, 32.32], [-3.77, -4.15, 31.04]], "largest_force_eV_per_A": 0.025}, "notes_on_the_results": {"warnings": ["r²SCAN inverts InGaSb₂'s bands, at least with spin–orbit coupling, so its shifts are those of its p and s levels at Γ, which were told apart once beforehand. Its edges are less sure for that.", "In r²SCAN's narrower gaps the two crystals' bands overlap, so charge that passes between them may make the offsets too small."]}, "run_times": ["structure search with the learned potential PET-MAD and D3 (220 atoms): 303 s on 16 vCPUs (AMD EPYC).", "r²SCAN+rVV10 potentials and edges of a bulk crystal in our DFT code, 2 runs (4 atoms): 4 to 8 s each on 16 vCPUs (AMD EPYC, Intel Xeon).", "HSE06 band edges of a bulk crystal in our DFT code, 2 runs (4 atoms): 6 to 13 s each on 16 vCPUs (AMD EPYC).", "r²SCAN+rVV10 relaxation of a slab in our DFT code, 5 runs (100 to 220 atoms): 180 to 1,358 s each on 16 vCPUs (Intel Xeon).", "r²SCAN+rVV10 single point of a slab in our DFT code, 5 runs (100 to 220 atoms): 64 to 648 s each on 16 vCPUs (AMD EPYC, Intel Xeon)."]}